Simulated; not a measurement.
{"material": "Fm-3m HoS(100) on C2/m Ga₂O₃(100)", "family": "metals on semiconductors and insulators", "design": {"substrate": "Ga2O3", "film": "HoS", "fit": 1}, "method": "One abrupt interface between two stoichiometric slabs in vacuum, at 0 K, with the film strained to the substrate. Indices are on the axes of each space group's standard setting. Each crystal was relaxed beforehand in r²SCAN+rVV10 in VASP. The learned potential PET-MAD ranked its faces and endings, and with D3 chose the arrangement, and but for magnetic metals and some other magnets set the film's thinning and inner displacements and each slab's far face, which DFT holds as they are. r²SCAN+rVV10 in our DFT code (PAW, 480 eV, dipole correction) relaxed up to 6 Å on each side of the interface, and the same atoms of each slab alone, for up to three pairs of endings. The values are those of the pair with the highest work of separation less the cost of its two cuts, which is the potential's less what the bare slabs gain in DFT. Band edges are those of the unstrained bulk crystals in HSE06, plus any spin–orbit shift from r²SCAN in VASP, lined up by the atoms' potentials in each slab's middle, and followed to the interface along any field there.", "check_against_measurements": {"summary": "The barriers were compared with published measurements on 249 pairs, whatever face was measured and with a pair's two barriers related by its measured gap, and were 0.45 eV off for electrons and 0.53 for holes (root mean square), with the largest misses on wide gaps. Their differences between two substrates under one metal beat predicting none, though for electrons only narrowly without the gaps of over 5 eV, but those between two metals on one substrate didn't: they were 0.44 eV off against 0.38, though 70% of those measured at 0.2 eV or more had the right sign. The works were compared with those of 62 pairs, mostly from liquid drops on ceramics or glass and then raised by 28% (the median by which the solid metals' calculated surface energies exceed their liquids' measured surface tensions), and were 0.76 J/m² too high on average, most of all on nitrides, SiC and diamond, and their differences were worse than predicting none (1.04 against 0.54 J/m²). The dipole is unchecked. Where two metals' barriers were calculated to differ by 0.65 eV or more, the measured difference was typically a third of that, so a ranking of metals is the calculation's, and may not hold in real contacts. The 25 electron barriers that were calculated at 0.6 eV or less, with 1.5 eV or more for holes, were 0.5 eV too low on average. About a fifth of the library was added after this comparison: most of its magnets, ordered alloys and semimetals, every crystal of over 24 atoms, and those with Pr, Nd or a noble gas. Eleven electron barriers with those metals, seven of them Cr's, were then 0.77 eV off, or 0.43 without Cr on BN, which was 2.2 eV too low. Three more were stopped unfinished.", "properties": {"electron barrier": {"bar": "missed, with an error in a change of substrate of 0.63 eV, against a bar of 0.40 and 1.31 for predicting no change", "least_change_taken_as_resolved": "0.65 eV"}, "hole barrier": {"bar": "missed, with an error in a change of substrate of 0.80 eV, against a bar of 0.40 and 1.71 for predicting no change", "least_change_taken_as_resolved": "0.8 eV"}}, "failed": {"a barrier's change between two metals on one substrate": "an error of 0.44 eV, against a bar of 0.40 and 0.38 for predicting no change", "work of separation": "an error in a change of 1.04 J/m², against a bar of 0.45 and 0.54 for predicting no change"}}, "warnings": ["The 4f electrons of Ho are held in the core, as for a trivalent atom, by pslibrary's PAW files with an added f projector that was set by agreement with VASP.", "Nothing tests how far the two crystals would react in time, or whether this interface could be grown. Other faces, endings or oxygen contents can give very different values."], "caution": "Some of these results are doubtful; see the notes after them.", "substrate": {"formula": "Ga2O3", "space_group": "C2/m", "lattice_lengths_A": [12.235, 3.04, 5.807], "face": "(100)", "cells_in_the_ending": 1, "outer_planes_before_relaxing": "GaO₂, Ga at 1.0 Å, O₂ at 2.1 Å", "on_the_relaxed_bare_face": "each element's outermost atom lies at a depth of 0.0 Å for O and 0.3 Å for Ga", "hse06_gap_eV": 4.17, "r2scan_rvv10_gap_without_spin_orbit_coupling_eV": 2.97, "spin_orbit_coupling_included": true, "bare_ionisation_energy_eV": 8.14, "bare_electron_affinity_eV": 3.97}, "film": {"formula": "HoS", "space_group": "Fm-3m", "lattice_lengths_A": [5.457, 5.457, 5.457], "face": "(100)", "cells_in_the_ending": 1, "outer_planes_before_relaxing": "HoS, HoS at 2.7 Å", "on_the_relaxed_bare_face": "each element's outermost atom lies at a depth of 0.0 Å for S and 0.4 Å for Ho", "note": "The lattice lengths are the unstrained crystal's, and the bare levels the strained film's.", "bare_work_function_eV": 2.39}, "fit": "5 cells of HoS(100) on 4 of Ga₂O₃(100), with [031] along [021], in 70.6 Å² and 210 atoms; the film is strained by −0.4% and −4.8% in the plane and +0.6% along its normal", "values": {"electron_barrier_eV": -0.24, "hole_barrier_eV": 4.4, "work_of_separation_J_per_m2": 1.05, "shortest_distance_across_A": 2.24, "interface_dipole_eV": -1.34}, "standard_errors": {"electron_barrier_eV": 0.24, "hole_barrier_eV": 0.24, "interface_dipole_eV": 0.24}, "definitions": {"electron_barrier_eV": "The substrate's conduction edge less the Fermi level.", "hole_barrier_eV": "The Fermi level less the substrate's valence edge.", "work_of_separation_J_per_m2": "The energy to part the interface into two relaxed slabs, with the film still strained.", "shortest_distance_across_A": "The shortest distance between an atom of the substrate and one of the film.", "interface_dipole_eV": "How far joining raises the film's levels against the substrate's, from where a common vacuum level puts them.", "standard_errors": "Rough allowances for tied endings, a field in a slab, charge in r²SCAN's bands or a semimetal's gap on the k-mesh. They aren't statistical, and leave out the method's own error."}, "search": ["the learned potential PET-MAD, with D3's dispersion, relaxed 32 placings, and has a work of separation of 1.20 J/m² for this one", "Ga₂O₃ ends, before relaxing and in one cell of its face, in GaO₂, Ga at 1.0 Å, O₂ at 2.1 Å", "HoS ends, before relaxing and in one cell of its face, in HoS, HoS at 2.7 Å", "the potential has no spin, and was given Y in place of Ho"], "other_endings": [], "bonding": "shortest distance across 2.24 Å (Ho–O, the film's atom first); contacts within 1.17 times their covalent radii and 0.7 Å of both atoms' shortest: Ho–O 9.9 per nm² at 2.24–2.69 Å, Ho–Ga 2.8 per nm² at 2.91–3.17 Å", "structure": {"cell_A": [[6.079, 5.807, 0.0], [-6.079, 5.807, 0.0], [0.0, 0.0, 50.4]], "symbols": "O O Ga Ga O O Ga Ga O O O O Ga Ga O O Ga Ga O O O O Ga Ga O O Ga Ga O O O O Ga Ga O O Ga Ga O O O O Ga Ga O O Ga Ga O O O O Ga Ga O O Ga Ga O O O O Ga Ga O O Ga Ga O O O O Ga Ga O O Ga Ga O O O O Ga Ga O O Ga Ga O O O O Ga Ga O O Ga Ga O O O O Ga Ga O O Ga Ga O O O O Ga Ga O O Ga Ga O O O O Ga Ga O O Ga Ga O O O O Ga Ga O O Ga Ga O O O O Ga Ga O O Ga Ga O O O O Ga Ga O O Ga Ga O O Ho S Ho S Ho S Ho S Ho S Ho S Ho S Ho S Ho S Ho S Ho S Ho S Ho S Ho S Ho S Ho S Ho S Ho S Ho S Ho S Ho S Ho S Ho S Ho S Ho S", "substrate_atoms": 160, "positions_from_the_learned_potential_A": [[-1.52, 7.03, 7.21], [4.56, 4.52, 7.23], [3.04, 5.78, 7.49], [-1.52, 8.67, 8.09], [-3.04, 8.66, 9.15], [-3.04, 5.8, 9.38], [4.56, 5.77, 10.39], [-0.0, 8.76, 11.1], [-1.52, 9.96, 11.23], [-1.52, 7.38, 11.3], [-3.04, 8.56, 13.12], [-0.0, 5.95, 13.21], [-1.52, 7.16, 13.29], [3.04, 4.34, 14.1], [-1.52, 10.11, 15.14], [-1.52, 7.29, 15.22], [-3.04, 7.25, 16.26], [4.56, 4.43, 17.07], [3.04, 5.64, 17.15], [3.04, 3.03, 17.24], [-1.52, 10.01, 19.06], [-1.52, 7.41, 19.15], [-3.04, 8.62, 19.23], [4.56, 5.8, 20.04], [3.04, 5.76, 21.08], [3.04, 2.94, 21.16], [-1.52, 8.71, 22.2], [-0.0, 5.89, 23.01], [-1.52, 7.1, 23.09], [4.56, 4.49, 23.18], [3.02, 5.64, 25.03], [0.02, 8.92, 25.12], [-1.53, 10.08, 25.11], [-3.07, 7.25, 25.98], [-1.48, 7.21, 26.94], [4.54, 4.42, 27.02], [3.03, 4.38, 28.04], [-1.37, 7.25, 28.78], [-2.61, 8.75, 29.19], [-2.68, 5.94, 29.35], [-4.56, 7.03, 7.21], [1.52, 4.52, 7.23], [-0.0, 5.78, 7.49], [1.52, 2.87, 8.09], [-0.0, 2.85, 9.15], [-0.0, 11.61, 9.38], [1.52, 5.77, 10.39], [3.04, 2.96, 11.1], [1.52, 4.15, 11.23], [1.52, 1.57, 11.3], [0.0, 2.75, 13.12], [-3.04, 5.95, 13.21], [-4.56, 7.16, 13.29], [0.0, 4.34, 14.1], [1.52, 4.3, 15.14], [1.52, 1.48, 15.22], [0.0, 1.44, 16.26], [1.52, 4.43, 17.07], [0.0, 5.64, 17.15], [-0.0, 3.03, 17.24], [1.52, 4.21, 19.06], [1.52, 1.6, 19.15], [0.0, 2.81, 19.23], [1.52, 5.8, 20.04], [-0.0, 5.76, 21.08], [-0.0, 2.94, 21.16], [1.52, 2.9, 22.2], [-3.04, 5.89, 23.01], [-4.56, 7.1, 23.09], [1.52, 4.49, 23.18], [-0.0, 5.63, 25.03], [3.01, 3.06, 25.15], [1.49, 4.25, 25.14], [0.06, 1.45, 26.04], [-4.51, 7.23, 27.17], [1.43, 4.27, 27.19], [-0.07, 4.27, 28.25], [-4.3, 7.31, 29.16], [-0.47, 2.79, 29.34], [5.5, 5.63, 29.35], [1.52, 7.03, 7.21], [-4.56, 4.52, 7.23], [-0.0, 11.58, 7.49], [1.52, 8.67, 8.09], [-0.0, 8.66, 9.15], [-0.0, 5.8, 9.38], [-4.56, 5.77, 10.39], [-3.04, 2.96, 11.1], [1.52, 9.96, 11.23], [1.52, 7.38, 11.3], [-0.0, 8.56, 13.12], [3.04, 5.95, 13.21], [1.52, 7.16, 13.29], [0.0, 10.15, 14.1], [1.52, 10.11, 15.14], [1.52, 7.29, 15.22], [-0.0, 7.25, 16.26], [-4.56, 4.43, 17.07], [0.0, 11.45, 17.15], [-0.0, 8.84, 17.24], [1.52, 10.01, 19.06], [1.52, 7.41, 19.15], [0.0, 8.62, 19.23], [-4.56, 5.8, 20.04], [-0.0, 11.56, 21.08], [-0.0, 8.75, 21.16], [1.52, 8.71, 22.2], [3.04, 5.89, 23.01], [1.52, 7.1, 23.09], [-4.56, 4.49, 23.18], [0.04, 11.49, 25.07], [-3.04, 3.1, 25.11], [1.54, 10.12, 25.15], [0.01, 7.26, 25.83], [1.52, 7.24, 26.91], [-4.5, 4.45, 27.22], [-0.03, 10.2, 28.05], [1.49, 7.3, 28.75], [0.03, 8.58, 29.05], [0.12, 5.94, 29.25], [4.56, 7.03, 7.21], [-1.52, 4.52, 7.23], [-3.04, 5.78, 7.49], [-1.52, 2.87, 8.09], [3.04, 8.66, 9.15], [3.04, 5.8, 9.38], [-1.52, 5.77, 10.39], [-0.0, 2.96, 11.1], [-1.52, 4.15, 11.23], [-1.52, 1.57, 11.3], [3.04, 8.56, 13.12], [-0.0, 0.14, 13.21], [4.56, 7.16, 13.29], [-3.04, 4.34, 14.1], [-1.52, 4.3, 15.14], [-1.52, 1.48, 15.22], [3.04, 7.25, 16.26], [-1.52, 4.43, 17.07], [-3.04, 5.64, 17.15], [-3.04, 3.03, 17.24], [-1.52, 4.21, 19.06], [-1.52, 1.6, 19.15], [3.04, 8.62, 19.23], [-1.52, 5.8, 20.04], [-3.04, 5.76, 21.08], [-3.04, 2.94, 21.16], [-1.52, 2.9, 22.2], [-0.0, 0.08, 23.01], [4.56, 7.1, 23.09], [-1.52, 4.49, 23.18], [-3.04, 5.66, 25.05], [-0.01, 3.04, 25.16], [-1.52, 4.27, 25.17], [3.07, 7.27, 25.86], [4.53, 7.24, 27.01], [-1.55, 4.38, 27.18], [-3.01, 4.37, 28.3], [4.39, 7.17, 28.87], [2.86, 8.56, 29.32], [2.86, 5.94, 29.1], [2.35, 8.83, 42.82], [3.57, 6.51, 43.19], [3.57, 6.51, 40.27], [2.35, 8.83, 40.17], [2.36, 8.83, 37.45], [3.57, 6.51, 37.45], [3.58, 6.5, 34.74], [2.35, 8.82, 34.62], [2.39, 8.77, 31.84], [3.69, 6.44, 31.96], [-0.08, 1.86, 42.82], [-4.94, 5.35, 43.19], [-4.94, 5.34, 40.27], [-0.08, 1.86, 40.17], [-0.08, 1.86, 37.45], [-4.94, 5.34, 37.45], [-4.95, 5.33, 34.74], [-0.07, 1.86, 34.55], [0.04, 1.88, 31.43], [-5.05, 5.23, 31.98], [1.14, 5.35, 42.82], [2.35, 3.02, 43.19], [2.35, 3.02, 40.27], [1.14, 5.35, 40.17], [1.14, 5.34, 37.45], [2.36, 3.02, 37.45], [2.35, 3.04, 34.76], [1.14, 5.36, 34.53], [1.11, 5.45, 31.47], [2.39, 3.15, 32.03], [-1.29, 9.99, 42.82], [-0.08, 7.67, 43.19], [-0.08, 7.67, 40.27], [-1.29, 9.99, 40.17], [-1.29, 9.99, 37.45], [-0.08, 7.67, 37.45], [-0.09, 7.67, 34.73], [-1.3, 9.99, 34.64], [-1.34, 9.94, 30.9], [-0.2, 7.72, 31.96], [-2.51, 6.51, 42.82], [-1.29, 4.18, 43.19], [-1.29, 4.18, 40.27], [-2.51, 6.51, 40.17], [-2.51, 6.51, 37.45], [-1.29, 4.18, 37.45], [-1.3, 4.18, 34.73], [-2.53, 6.51, 34.6], [-2.65, 6.46, 31.78], [-1.26, 4.2, 31.97]], "relaxed_positions_A": [[-1.52, 7.03, 7.21], [4.56, 4.52, 7.23], [3.04, 5.78, 7.49], [-1.52, 8.67, 8.09], [-3.04, 8.66, 9.15], [-3.04, 5.8, 9.38], [4.56, 5.77, 10.39], [-0.0, 8.76, 11.1], [-1.52, 9.96, 11.23], [-1.52, 7.38, 11.3], [-3.04, 8.56, 13.12], [0.0, 5.95, 13.21], [-1.52, 7.16, 13.29], [3.04, 4.34, 14.1], [-1.52, 10.11, 15.14], [-1.52, 7.29, 15.22], [-3.04, 7.25, 16.26], [4.56, 4.43, 17.07], [3.04, 5.64, 17.15], [3.04, 3.03, 17.24], [-1.52, 10.01, 19.06], [-1.52, 7.41, 19.15], [-3.04, 8.62, 19.23], [4.56, 5.8, 20.04], [3.04, 5.76, 21.08], [3.04, 2.94, 21.16], [-1.52, 8.71, 22.2], [0.0, 5.89, 23.01], [-1.52, 7.1, 23.09], [4.56, 4.49, 23.18], [3.02, 5.65, 25.0], [0.03, 8.9, 25.08], [-1.53, 10.06, 25.12], [-3.06, 7.25, 26.01], [-1.48, 7.2, 26.97], [4.55, 4.4, 26.99], [3.03, 4.37, 28.03], [-1.35, 7.25, 28.83], [-2.61, 8.76, 29.17], [-2.69, 5.96, 29.36], [-4.56, 7.03, 7.21], [1.52, 4.52, 7.23], [-0.0, 5.78, 7.49], [1.52, 2.87, 8.09], [-0.0, 2.85, 9.15], [-0.0, 11.61, 9.38], [1.52, 5.77, 10.39], [3.04, 2.96, 11.1], [1.52, 4.15, 11.23], [1.52, 1.57, 11.3], [0.0, 2.75, 13.12], [-3.04, 5.95, 13.21], [-4.56, 7.16, 13.29], [0.0, 4.34, 14.1], [1.52, 4.3, 15.14], [1.52, 1.48, 15.22], [0.0, 1.44, 16.26], [1.52, 4.43, 17.07], [0.0, 5.64, 17.15], [0.0, 3.03, 17.24], [1.52, 4.21, 19.06], [1.52, 1.6, 19.15], [0.0, 2.81, 19.23], [1.52, 5.8, 20.04], [0.0, 5.76, 21.08], [0.0, 2.94, 21.16], [1.52, 2.9, 22.2], [-3.04, 5.89, 23.01], [-4.56, 7.1, 23.09], [1.52, 4.49, 23.18], [-0.0, 5.64, 25.0], [3.02, 3.04, 25.11], [1.49, 4.24, 25.18], [0.07, 1.46, 26.04], [-4.52, 7.24, 27.17], [1.42, 4.28, 27.16], [-0.05, 4.26, 28.32], [-4.29, 7.31, 29.21], [-0.46, 2.73, 29.36], [5.51, 5.59, 29.31], [1.52, 7.03, 7.21], [-4.56, 4.52, 7.23], [-0.0, 11.58, 7.49], [1.52, 8.67, 8.09], [-0.0, 8.66, 9.15], [-0.0, 5.8, 9.38], [-4.56, 5.77, 10.39], [-3.04, 2.96, 11.1], [1.52, 9.96, 11.23], [1.52, 7.38, 11.3], [0.0, 8.56, 13.12], [3.04, 5.95, 13.21], [1.52, 7.16, 13.29], [0.0, 10.15, 14.1], [1.52, 10.11, 15.14], [1.52, 7.29, 15.22], [0.0, 7.25, 16.26], [-4.56, 4.43, 17.07], [0.0, 11.45, 17.15], [0.0, 8.84, 17.24], [1.52, 10.01, 19.06], [1.52, 7.41, 19.15], [0.0, 8.62, 19.23], [-4.56, 5.8, 20.04], [0.0, 11.56, 21.08], [0.0, 8.75, 21.16], [1.52, 8.71, 22.2], [3.04, 5.89, 23.01], [1.52, 7.1, 23.09], [-4.56, 4.49, 23.18], [0.04, 11.49, 25.03], [-3.03, 3.08, 25.09], [1.55, 10.11, 25.18], [0.01, 7.26, 25.88], [1.53, 7.26, 26.94], [-4.48, 4.45, 27.18], [-0.01, 10.18, 28.02], [1.5, 7.26, 28.82], [0.04, 8.58, 29.03], [0.13, 5.93, 29.28], [4.56, 7.03, 7.21], [-1.52, 4.52, 7.23], [-3.04, 5.78, 7.49], [-1.52, 2.87, 8.09], [3.04, 8.66, 9.15], [3.04, 5.8, 9.38], [-1.52, 5.77, 10.39], [-0.0, 2.96, 11.1], [-1.52, 4.15, 11.23], [-1.52, 1.57, 11.3], [3.04, 8.56, 13.12], [0.0, 0.14, 13.21], [4.56, 7.16, 13.29], [-3.04, 4.34, 14.1], [-1.52, 4.3, 15.14], [-1.52, 1.48, 15.22], [3.04, 7.25, 16.26], [-1.52, 4.43, 17.07], [-3.04, 5.64, 17.15], [-3.04, 3.03, 17.24], [-1.52, 4.21, 19.06], [-1.52, 1.6, 19.15], [3.04, 8.62, 19.23], [-1.52, 5.8, 20.04], [-3.04, 5.76, 21.08], [-3.04, 2.94, 21.16], [-1.52, 2.9, 22.2], [0.0, 0.08, 23.01], [4.56, 7.1, 23.09], [-1.52, 4.49, 23.18], [-3.03, 5.67, 25.02], [-0.01, 3.04, 25.12], [-1.52, 4.27, 25.22], [3.06, 7.26, 25.9], [4.55, 7.25, 26.99], [-1.54, 4.36, 27.21], [-3.01, 4.37, 28.34], [4.42, 7.15, 28.86], [2.84, 8.58, 29.36], [2.91, 5.96, 28.99], [2.32, 8.85, 42.71], [3.53, 6.53, 43.09], [3.53, 6.53, 40.17], [2.32, 8.85, 40.07], [2.32, 8.85, 37.35], [3.53, 6.53, 37.35], [3.54, 6.53, 34.6], [2.31, 8.84, 34.57], [2.36, 8.79, 31.78], [3.65, 6.45, 31.87], [-0.12, 1.88, 42.71], [-4.98, 5.37, 43.09], [-4.98, 5.37, 40.17], [-0.12, 1.88, 40.07], [-0.11, 1.88, 37.35], [-4.98, 5.37, 37.35], [-4.98, 5.34, 34.61], [-0.11, 1.88, 34.51], [0.02, 1.92, 31.49], [-5.08, 5.26, 31.91], [1.1, 5.37, 42.71], [2.32, 3.04, 43.09], [2.32, 3.04, 40.17], [1.1, 5.37, 40.07], [1.1, 5.37, 37.35], [2.32, 3.04, 37.35], [2.31, 3.06, 34.61], [1.1, 5.38, 34.55], [1.04, 5.46, 31.76], [2.38, 3.16, 31.93], [-1.33, 10.01, 42.71], [-0.12, 7.69, 43.09], [-0.12, 7.69, 40.17], [-1.33, 10.01, 40.07], [-1.33, 10.01, 37.35], [-0.11, 7.69, 37.35], [-0.13, 7.69, 34.59], [-1.33, 10.01, 34.6], [-1.36, 9.96, 30.85], [-0.23, 7.76, 31.88], [-2.55, 6.53, 42.71], [-1.33, 4.2, 43.09], [-1.33, 4.2, 40.17], [-2.55, 6.53, 40.07], [-2.55, 6.53, 37.35], [-1.33, 4.2, 37.35], [-1.34, 4.21, 34.6], [-2.56, 6.53, 34.57], [-2.67, 6.47, 31.81], [-1.33, 4.2, 31.89]], "largest_force_eV_per_A": 0.077}, "notes_on_the_results": {"known_limit": "Against measurements of liquid metals on crystals with a gap, this method's works of separation did worse than predicting no change. They are those of ideal, clean faces, and can be many times the measured ones, above all on diamond, SiC and nitrides. Where our DFT code holds a lanthanide's 4f shell in the core, it uses pslibrary's PAW files with an added f projector. That projector was set by agreement with VASP, so a repeat in VASP isn't wholly independent. Our DFT code often warns that a k-mesh, which is shifted off Γ, lacks the crystal's symmetry. For 107 bulk crystals with that warning, the HSE06 gaps were within 0.1 eV of VASP's. Its effect on the slabs is untested. ", "warnings": ["The Fermi level has reached r²SCAN's own conduction band, whose carriers hold it back, so the barriers are less sure. The edges are read just behind the relaxed atoms.", "A negative barrier's size isn't reliable, since the edges were corrected after the charge had settled, and the k-mesh misses the band's extremum. It means that there is little or no barrier, and that the other is about the gap."]}, "run_times": ["structure search with the learned potential PET-MAD and D3 (210 atoms): 791 s on 16 vCPUs (AMD EPYC).", "r²SCAN+rVV10 potentials and edges of a bulk crystal in our DFT code (10 atoms): 6 s on 16 vCPUs (AMD EPYC).", "HSE06 band edges of a bulk crystal in our DFT code (10 atoms): 10 s on 16 vCPUs (AMD EPYC).", "r²SCAN+rVV10 relaxation of a slab in our DFT code, 3 runs (50 to 210 atoms): 36 to 411 s each on 16 vCPUs (Intel Xeon).", "r²SCAN+rVV10 single point of a slab in our DFT code (210 atoms): 300 s on 60 vCPUs (Intel Xeon).", "r²SCAN+rVV10 single point of a slab in our DFT code, 2 runs (50 to 160 atoms): 20 to 191 s each on 16 vCPUs (Intel Xeon)."]}